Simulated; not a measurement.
{"title": "Electromigration barriers: the Si interstitial in RhSi", "crystal": {"formula": "RhSi", "structure": "B20", "space group": "P2_13 (198)", "r²SCAN conventional cell's edges in Å, and its angles": [4.683, 4.683, 4.683, 90.0, 90.0, 90.0]}, "method": "Plane-wave PAW DFT in our DFT code, in a periodic cell of 128 sites, at the perfect crystal's lattice at 0 K, with no spin–orbit coupling or zero-point energy. The learned potential PET-MAD proposed the starting structures, and gives none of the values. Structures and vibrations are r²SCAN's, without spin, with 0.25 eV of Gaussian smearing and k-points about 0.24 Å⁻¹ apart. Energies are single points on an interpolated mesh that is three times as fine, extrapolated from 0.15 eV of smearing to none, each with a search for lower electronic and magnetic states at 0.34 Å⁻¹. PBEsol and RPBE take those structures, scaled to their own volumes of the crystal. The smooth cutoff's middle is 450 eV in r²SCAN and 360 eV in the others. Each energy is corrected to zero pressure, by r²SCAN's stress and bulk modulus. The vibrations of the saddle of hop 2 were run separately, in 21 minutes on an H100, and aren't among its listed runs.", "lab_check": "This method missed its lab check. The main method differed from the measured values of 12 energies of vacancies' formation and migration by 12% on average; 5 elements' activation energies of self-diffusion by 3% on average; 5 elements' diffusion coefficients at high temperatures by a factor of 6.9 on average (all too low); 7 tracers' activation energies in compounds by 27% on average (5 too high); and 4 tracers' diffusion coefficients in compounds by a factor of 110 on average (all too low). Those are in Al, Co, Cu, Mo, MoSi2, Ni2Si, Ni3Al, NiAl, TiAl and W, and we found no firm value for Ru, Rh or Ir. Only the compounds' tracers were outside our limits. Compounds were taken as exactly stoichiometric, though a slight excess of one element can move their energies by more than these misses.", "our_tests": "In r²SCAN, in five or six crystals of high symmetry, cells of over twice the size moved 24 single defects' formation energies by 2% on average (0.13 eV at most), and 10 vacancies' barriers by 2% (0.08 eV). One of those cells' 9 searches for an interstitial missed its lowest form, by 0.2 eV. Denser k-points moved such energies by under 1% on average, and prefactors by up to threefold. A second search, on another potential, repeated 20 of 20 defects' barriers, and VASP's single points differed on 13 by under 1% on average (0.04 eV at most). A search can still miss a lower form or route. ", "about": "As this defect travels it carries 1 Si atom with it. A migration barrier is the highest saddle of the lowest route found on which the defect advances without end, over the lowest form that has the same atoms, which needn't lie on that route. How much it carries depends on its number too, so the activation energy adds its formation energy, with atoms taken from or given to the bulk. That is an effective energy at 300 °C, with the chemical potentials that the bulk's single defects set at the exact composition. Rates are from classical harmonic transition-state theory, with the forms in equilibrium with each other, and are poor for barriers under about 0.15 eV. All methods use r²SCAN's vibrations of all the free atoms, in which any mode under 1.0 THz counts as that, but for a saddle's unstable one. Diffusion is that of a walk on the listed hops. A hop with no prefactor of its own takes that of r²SCAN's limiting one, and a form with no vibrations of its own takes the entropy of r²SCAN's lowest. The walk's count of parallel paths can be threefold off. The temperatures stand for a working chip, an accelerated test and the hottest step in making its wiring, at zero pressure. The current's force isn't calculated here. Lengths are in Å, volumes in Å³, charges in e and moments in μB. Bader charges are rough, and are left out where the program found their basins unstable. In r²SCAN the Si interstitial rests at 0 K as Si on Rh's site and Rh interstitial, which is 0.64 eV lower, and its barrier counts from there.", "search": {"about": "The potential tried the extra atom's hops, alone and in exchange with a neighbour. The defect could have at most two further misplaced atoms or empty sites, within about 5 Å. It sought no saddle over 7 eV. r²SCAN screened the likely hops by single points, and refined the lowest routes by climbing-image elastic bands.", "on the potential": {"forms": 4, "elastic bands": 128}, "in r²SCAN": {"single points": 9, "relaxations": 3, "elastic bands": 3}}, "effective formation energy of its lowest form, eV": {"r²SCAN": 4.91, "PBEsol": 5.21, "RPBE": 4.51, "spread": "0.69 eV, or 14% of their mean size"}, "binding energy of form 1 against its parts far apart (Si on Rh's site and Rh interstitial), in eV, positive if bound": {"r²SCAN": 2.99, "PBEsol": 2.86, "RPBE": 2.58}, "supercell": [[9.3657, 9.3657, 0.0], [9.3657, 0.0, 9.3657], [9.3657, -9.3657, 0.0]], "perfect crystal, in r²SCAN": {"Si": {"mean Bader charge": 0.81, "mean Bader volume": 10.2}, "Rh": {"mean Bader charge": -0.81, "mean Bader volume": 15.41}}, "forms, with energies over each method's lowest": [{"form": 1, "energy, eV": {"r²SCAN": 0.0, "PBEsol": 0.0, "RPBE": 0.0}, "in r²SCAN": {"parts": [{"part": "Si on Rh's site", "neighbours": {"Rh": "1 at 2.18, 3 at 2.50", "Si": "1 at 2.28, 3 at 2.55"}, "Bader charge": 0.95, "Bader volume": 9.7}, {"part": "Rh interstitial", "neighbours": {"Si": "4 at 2.18"}, "Bader charge": -2.02, "Bader volume": 18.1}], "the parts' distances from each other, from an antisite's lattice site": [1.67], "structure": {"elements, in order": "Si65Rh64", "positions": [[11.1298, -6.2255, 0.668], [3.0956, 0.751, 1.6088], [13.311, -5.4102, 3.9373], [14.7278, 6.2984, 3.1375], [6.2323, -1.5593, 0.6921], [7.5151, -3.4786, 1.776], [8.6431, -0.7042, 3.9724], [5.4411, 1.592, 3.0703], [6.2964, 3.0815, 0.7418], [7.7627, 0.7582, 1.601], [8.6254, 3.9445, 3.9246], [24.1402, 1.5452, 7.7034], [15.6245, -6.2977, 5.377], [7.7757, 0.7136, 6.2821], [18.1662, -5.1732, 8.1611], [14.7811, -3.0931, 3.0798], [15.6373, -1.6548, 0.742], [7.7661, 5.4107, 1.6013], [17.9989, -0.7541, 3.9317], [10.0975, -3.0868, 3.0691], [10.9937, -1.5993, 0.7514], [12.4294, -3.9489, 1.6163], [13.3035, -0.7522, 3.9543], [19.4698, 6.2918, 7.7759], [10.9787, -1.5963, 5.435], [12.4366, -3.9395, 6.2809], [13.3053, -0.7296, 8.6224], [10.108, 1.5991, 3.0837], [10.9489, 3.0817, 0.7383], [12.4114, 0.7104, 1.6187], [13.3065, 3.9314, 3.9693], [10.0934, 1.6097, 7.7696], [10.9968, 3.064, 5.3872], [12.4594, 0.7285, 6.2792], [13.362, 3.9407, 8.613], [10.0947, 6.266, 3.0908], [10.9616, 7.7617, 0.7273], [12.4014, 5.4482, 1.6148], [13.3273, 8.6112, 3.9473], [19.5277, -3.0205, 7.7501], [20.3374, -1.6202, 5.4372], [12.4699, 5.4247, 6.2777], [22.6678, -0.7627, 8.6237], [14.785, -3.0778, 7.7606], [15.6466, -1.5981, 5.4123], [17.0821, -3.8908, 6.242], [18.0049, -0.6942, 8.6002], [14.7939, 1.6137, 3.0732], [15.1856, 2.9067, 0.4906], [17.0578, 0.5773, 1.5426], [17.9325, 4.0151, 4.1054], [14.8003, 1.6029, 7.7567], [15.6561, 3.0666, 5.405], [17.1173, 0.7454, 6.2867], [17.9913, 3.941, 8.6377], [14.7911, 6.2817, 7.7668], [15.6482, 7.7709, 5.4455], [17.1321, 5.4356, 6.3376], [18.0064, 8.6434, 8.6318], [19.4809, 1.6125, 7.7825], [20.3218, 3.074, 5.4371], [21.8274, 0.7354, 6.3029], [22.6321, 3.9907, 8.5736], [18.3116, 2.7612, 1.9218], [19.6268, 1.4463, 3.2368], [13.3357, -6.2878, 1.6479], [12.4702, -7.7472, 3.9872], [10.8554, -5.4572, 3.0489], [10.0731, -8.5139, 0.7744], [8.6888, -1.5367, 1.6251], [7.7489, -3.0003, 4.0448], [6.3063, -0.73, 3.0581], [5.301, -3.8867, 0.7572], [8.6482, 3.0589, 1.6238], [7.7394, 1.6008, 3.9475], [15.6738, -5.4019, 3.0598], [5.4113, 0.7383, 0.7281], [18.0151, -6.3472, 6.2195], [17.1142, -7.8113, 8.6414], [15.5938, -5.4403, 7.6422], [14.7761, -8.6593, 5.394], [18.038, -1.6286, 1.6049], [17.1182, -3.0699, 3.9445], [15.6537, -0.7513, 3.0727], [14.7615, -3.9803, 0.723], [13.3211, -1.6495, 1.6477], [12.4033, -3.1003, 3.9553], [10.9907, -0.7253, 3.0814], [10.1527, -3.9587, 0.7242], [13.3198, -1.6127, 6.2955], [12.4152, -3.0483, 8.6239], [10.9797, -0.6961, 7.7832], [10.0971, -3.9465, 5.4342], [13.2439, 3.0577, 1.6644], [12.4325, 1.6014, 3.9664], [10.9718, 3.9678, 3.082], [10.1063, 0.7353, 0.7149], [13.3567, 3.0351, 6.2968], [12.4585, 1.6099, 8.6294], [20.4349, -5.4075, 7.6832], [10.1057, 0.7164, 5.4082], [3.9371, -1.5968, 1.6185], [12.4184, 6.2967, 3.9764], [20.3773, -0.7629, 3.0641], [10.0841, 5.399, 0.719], [22.6892, -1.6163, 6.299], [21.8097, -3.0564, 8.6348], [20.3665, -0.7112, 7.7517], [19.4483, -3.9649, 5.4129], [18.0085, -1.5955, 6.2795], [17.1475, -2.9594, 8.5695], [15.6483, -0.7083, 7.7311], [14.7554, -3.9411, 5.3909], [7.6891, -5.3477, 0.6645], [17.1644, 1.634, 3.8312], [15.6658, 3.9587, 3.1283], [14.7075, 0.638, 0.7245], [17.995, 3.0348, 6.3114], [17.1091, 1.623, 8.6494], [15.6874, 3.9599, 7.7371], [14.8076, 0.7274, 5.379], [8.672, -1.614, 6.3323], [17.113, 6.3113, 8.6631], [25.0249, -0.7368, 7.7392], [14.7636, 5.4137, 5.4196], [13.3038, -6.3013, 6.2783], [21.803, 1.6246, 8.6476], [20.3345, 3.9546, 7.7527], [19.4543, 0.6956, 5.4458]]}}}, {"form": 2, "energy, eV": {"r²SCAN": 0.64, "PBEsol": 0.52, "RPBE": 0.54}, "in r²SCAN": {"parts": [{"part": "Si interstitial", "neighbours": {"Si": "1 at 2.19, 1 at 2.34, 1 at 2.39", "Rh": "2 at 2.24, 1 at 2.43, 1 at 2.57, 1 at 2.67"}}], "dumbbell": "Si and Si share Si's site, 2.19 Å apart.", "other atoms far off any site, with that distance": [["Si", 1.17]]}}], "hops, with energies likewise": [{"hop": 1, "from form": 2, "to form": 2, "moves": ["Si goes 0.98 Å, from Si's site to off the sites", "Si goes 0.93 Å", "Si goes 0.78 Å along about ⟨-122⟩, from off the sites to Si's site"], "saddle, eV": {"r²SCAN": 0.72, "PBEsol": 0.59, "RPBE": 0.61}, "r²SCAN Vineyard prefactor from form 1, THz": 340.0}, {"hop": 2, "from form": 2, "to form": 2, "moves": ["Si goes 1.13 Å, from off the sites to Si's site", "Si goes 1.08 Å along about ⟨-221⟩", "Si goes 1.06 Å, from Si's site to off the sites"], "saddle, eV": {"r²SCAN": 0.79, "PBEsol": 0.61, "RPBE": 0.64}, "r²SCAN Vineyard prefactor from form 1, THz": 550.0}], "directions": {"in any direction": {"the hops in one period of r²SCAN's route, each in some orientation and sense": [1, 1, 1], "limiting hop": {"r²SCAN": 1, "PBEsol": 1, "RPBE": 1}, "migration barrier, eV": {"r²SCAN": 0.72, "PBEsol": 0.59, "RPBE": 0.61, "spread": "0.13 eV, or 21% of their mean size"}, "form 1 isn't on this route, whose barrier from its own lowest form is, in eV": {"r²SCAN": 0.09, "PBEsol": 0.07, "RPBE": 0.06}, "activation energy, with its formation, eV": {"r²SCAN": 5.63, "PBEsol": 5.8, "RPBE": 5.12, "spread": "0.67 eV, or 12% of their mean size"}, "r²SCAN migration volume": -2.2, "rates": {"r²SCAN unstable mode, i THz": 1.8, "r²SCAN Vineyard prefactor from form 1, in the fixed cell, THz": 340.0, "prefactor with thermal expansion, as used, THz": 99.0, "log10 of the passages over one such saddle each way, per second, over the number of defects in the lowest form": {"100 °C": {"r²SCAN": 4.2, "PBEsol": 6.0, "RPBE": 5.8, "spread": 1.8}, "300 °C": {"r²SCAN": 7.6, "PBEsol": 8.8, "RPBE": 8.6, "spread": 1.2}, "400 °C": {"r²SCAN": 8.6, "PBEsol": 9.6, "RPBE": 9.4, "spread": 1.0}}}, "log10 of the defect's own diffusion coefficient at 300 °C, in cm²/s": {"r²SCAN": -7.4, "PBEsol": -6.1, "RPBE": -6.3}, "limiting saddle, in r²SCAN": {"moving atoms": [{"element": "Si", "off the straight line": 0.06, "neighbours": {"Si": "1 at 2.20, 1 at 2.52, 1 at 2.58", "Rh": "2 at 2.24, 1 at 2.47, 1 at 2.61, 1 at 2.77"}}, {"element": "Si", "off the straight line": 0.06, "neighbours": {"Si": "2 at 2.20, 1 at 2.31", "Rh": "1 at 2.29, 2 at 2.36, 1 at 2.43, 1 at 2.57"}}, {"element": "Si", "off the straight line": 0.06, "neighbours": {"Si": "1 at 2.20, 1 at 2.41, 1 at 2.54", "Rh": "1 at 2.26, 2 at 2.35, 1 at 2.54, 1 at 2.67"}}], "structure": {"elements, in order": "Si65Rh64", "positions": [[19.4853, 1.606, 3.0989], [10.9693, -6.293, 0.7283], [2.7573, 0.4857, 0.9959], [13.2663, -5.3525, 3.978], [14.7837, 6.2761, 3.0811], [6.3277, -1.6284, 0.6999], [7.7721, -3.9427, 1.6122], [8.6212, -0.7358, 3.9388], [5.5105, 2.0815, 3.6071], [6.2932, 3.0795, 0.7341], [7.7463, 0.739, 1.6048], [8.6574, 3.9705, 3.949], [24.1439, 1.615, 7.8168], [15.7396, -6.181, 5.5656], [7.785, 0.7362, 6.3197], [18.0002, -5.4132, 8.6491], [14.7736, -3.035, 3.0955], [15.6354, -1.6154, 0.7518], [7.7744, 5.435, 1.588], [18.0117, -0.7249, 3.9348], [10.0968, -3.0883, 3.0711], [10.9561, -1.6094, 0.7535], [12.452, -3.9791, 1.6002], [13.2991, -0.7307, 3.9265], [19.4622, 6.274, 7.7539], [10.9583, -1.6009, 5.4135], [12.4405, -3.9442, 6.2856], [13.3665, -0.7981, 8.4969], [10.1044, 1.5954, 3.066], [10.9519, 3.0663, 0.7456], [12.4328, 0.7386, 1.6096], [13.3157, 3.9467, 3.9249], [10.0628, 1.6218, 7.7192], [10.9802, 3.0892, 5.4076], [12.45, 0.7295, 6.2197], [13.317, 3.9489, 8.6122], [10.1048, 6.2975, 3.0885], [10.8823, 7.6773, 0.7071], [12.4409, 5.4053, 1.5912], [13.2402, 8.467, 4.2047], [19.4769, -3.0813, 7.7786], [20.3206, -1.6107, 5.4471], [12.4418, 5.4001, 6.3006], [22.6652, -0.7461, 8.6778], [14.7963, -3.0766, 7.7589], [15.6585, -1.6005, 5.3913], [17.152, -3.9136, 6.297], [17.9987, -0.7338, 8.6189], [14.7872, 1.6154, 3.0755], [15.6461, 3.0938, 0.7566], [17.0684, 0.7631, 1.6218], [17.9975, 3.9493, 3.9394], [14.8485, 1.6244, 7.6472], [15.6628, 3.0957, 5.3986], [17.1461, 0.7417, 6.2675], [17.9914, 3.9354, 8.6245], [14.7943, 6.264, 7.7876], [15.6635, 7.7446, 5.4678], [17.129, 5.4209, 6.2762], [17.957, 8.6027, 8.6112], [19.4671, 1.5998, 7.7691], [20.3133, 3.1008, 5.4585], [21.8146, 0.7371, 6.3748], [22.6649, 3.9566, 8.6488], [4.3602, 0.5727, 2.4963], [13.3501, -6.4116, 1.6017], [12.434, -7.7196, 4.1517], [11.0125, -5.4328, 3.0482], [9.9267, -8.6446, 0.6428], [8.6233, -1.608, 1.6326], [7.7454, -3.0496, 3.9652], [6.2311, -0.7477, 3.0934], [5.4006, -3.9367, 0.7353], [8.6276, 3.055, 1.6326], [7.7854, 1.6065, 3.9817], [15.717, -5.2595, 3.0689], [5.4734, 0.6563, 0.4966], [18.0274, -6.2707, 6.3045], [17.076, -7.7115, 8.6381], [15.6749, -5.3664, 7.8035], [14.8097, -8.6383, 5.5306], [18.0065, -1.6282, 1.6335], [17.1371, -3.0291, 3.9836], [15.6702, -0.7213, 3.0577], [14.7437, -3.9897, 0.7193], [13.3181, -1.6282, 1.6274], [12.4142, -3.0638, 3.9527], [10.9775, -0.7275, 3.0584], [10.0885, -3.9661, 0.7368], [13.3094, -1.6239, 6.2557], [12.4217, -3.0737, 8.6228], [10.9807, -0.7096, 7.7453], [10.0873, -3.9639, 5.392], [13.3273, 3.0696, 1.6229], [12.4132, 1.6272, 3.9456], [10.9763, 3.964, 3.0499], [10.0723, 0.713, 0.7271], [13.3447, 3.0984, 6.2546], [12.451, 1.66, 8.4814], [20.3423, -5.4068, 7.7472], [10.0823, 0.7142, 5.4059], [3.9394, -1.6163, 1.5237], [12.4216, 6.2795, 3.9456], [20.3908, -0.6852, 3.0529], [10.072, 5.3847, 0.7206], [22.6947, -1.6655, 6.3945], [21.7781, -3.0825, 8.6685], [20.3605, -0.7256, 7.7671], [19.4745, -3.9571, 5.4108], [18.0386, -1.6228, 6.3022], [17.1356, -3.0613, 8.6517], [15.711, -0.7589, 7.6601], [14.7838, -3.9386, 5.417], [8.6521, -6.3067, 1.6304], [17.1186, 1.6252, 3.9588], [15.678, 3.9699, 3.0573], [14.7557, 0.7261, 0.7366], [18.0084, 3.0724, 6.2904], [17.1316, 1.6329, 8.6122], [15.6805, 3.9699, 7.7317], [14.7725, 0.7245, 5.3652], [8.6504, -1.6286, 6.3145], [17.1066, 6.2885, 8.654], [25.0335, -0.7476, 7.7903], [14.7705, 5.4127, 5.3993], [13.357, -6.2624, 6.3603], [21.7844, 1.6297, 8.6685], [20.337, 3.9605, 7.7542], [19.4488, 0.7077, 5.4181]]}}}}, "for reference, copper's vacancy, calculated alike": {"migration barrier, eV": {"r²SCAN": 0.81, "PBEsol": 0.82, "RPBE": 0.69}, "activation energy, with its formation, eV": {"r²SCAN": 1.96, "PBEsol": 2.07, "RPBE": 1.68}}, "run_times": ["r²SCAN relaxation of the crystal, and its stresses in each functional, in our DFT code (8 atoms): 77 s on 16 vCPUs (AMD EPYC).", "r²SCAN relaxation in our DFT code, 3 runs (128 to 129 atoms): 17 to 128 s each on 16 vCPUs (AMD EPYC).", "r²SCAN single point, with a search for lower electronic states, in our DFT code, 3 runs (128 to 129 atoms): 478 to 566 s each on 16 vCPUs (AMD EPYC).", "PBEsol single point, with a search for lower electronic states, in our DFT code, 3 runs (128 to 129 atoms): 218 to 244 s each on 16 vCPUs (AMD EPYC).", "RPBE single point, with a search for lower electronic states, in our DFT code, 3 runs (128 to 129 atoms): 205 to 273 s each on 16 vCPUs (AMD EPYC, Intel Xeon).", "r²SCAN vibrations in our DFT code, 4 runs (128 to 129 atoms): 20 to 1,055 s each on one H200.", "search for forms and paths on a learned potential (129 atoms): 2,946 s on 16 vCPUs (AMD EPYC).", "r²SCAN single points on proposed structures in our DFT code, 2 runs (129 atoms): 175 to 339 s each on 16 vCPUs (AMD EPYC).", "r²SCAN climbing-image elastic band in our DFT code, 3 runs (129 atoms): 30 to 38 s each on one H200.", "r²SCAN relaxation in our DFT code (129 atoms): 15 s on one H200.", "r²SCAN single point, with a search for lower electronic states, in our DFT code, 2 runs (129 atoms): 20 to 23 s each on one H200.", "PBEsol single point, with a search for lower electronic states, in our DFT code, 2 runs (129 atoms): 16 to 17 s each on one H200.", "RPBE single point, with a search for lower electronic states, in our DFT code, 2 runs (129 atoms): 17 to 25 s each on one H200."]}